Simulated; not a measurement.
{"material": "Fm-3m Cs₂SnCl₆(110) on F-43m CdS(110)", "family": "junctions of semiconductors and insulators", "design": {"substrate": "CdS F-43m", "film": "Cs2SnCl6", "fit": 1}, "method": "One abrupt interface between two stoichiometric slabs in vacuum, at 0 K, with the film strained to the substrate. Indices are on the axes of each space group's standard setting. Each crystal was relaxed beforehand in r²SCAN+rVV10 in VASP. The learned potential PET-MAD ranked its faces and endings, and with D3 chose the arrangement, and but for magnetic metals and some other magnets set the film's thinning and inner displacements and each slab's far face, which DFT holds as they are. r²SCAN+rVV10 in our DFT code (PAW, 480 eV, dipole correction) relaxed up to 6 Å on each side of the interface, and the same atoms of each slab alone, for up to three pairs of endings. The values are those of the pair with the highest work of separation less the cost of its two cuts, which is the potential's less what the bare slabs gain in DFT. Band edges are those of the unstrained bulk crystals in HSE06, plus any spin–orbit shift from r²SCAN in VASP, lined up by the atoms' potentials in each slab's middle, and followed to the interface along any field there.", "check_against_measurements": {"summary": "The valence offsets were compared with published measurements on 103 pairs, whatever face was measured, and the conduction offsets on 40, many of them derived from measured gaps. They were 0.91 and 0.93 eV off (root mean square). Half of the valence offsets were within 0.38 eV, but 19 missed by over 1 eV, and the worst by 3.9 eV. Sorted afterwards, those with a face that is said to be made neutral by a partly filled plane, or with a warning of a field, did no better than predicting no change, and those with a gap of over 6 eV were about 1.2 eV off. The work and the dipole are unchecked. About a fifth of the library was added after this comparison: most of its magnets, ordered alloys and semimetals, every crystal of over 24 atoms, and those with Pr, Nd or a noble gas.", "properties": {"valence offset": {"bar": "missed, with a mean error in a change of 0.92 eV, against a bar of 0.35 and 1.76 for predicting no change", "least_change_taken_as_resolved": "0.95 eV"}, "conduction offset": {"bar": "missed, with a mean error in a change of 0.70 eV, against a bar of 0.35 and 1.42 for predicting no change", "least_change_taken_as_resolved": "0.95 eV"}}}, "known_limit": "Our DFT code often warns that a k-mesh, which is shifted off Γ, lacks the crystal's symmetry. For 107 bulk crystals with that warning, the HSE06 gaps were within 0.1 eV of VASP's. Its effect on the slabs is untested.", "warnings": ["Nothing tests how far the two crystals would react in time, or whether this interface could be grown. Other faces, endings or oxygen contents can give very different values."], "caution": "Some of these results are doubtful; see the notes after them.", "substrate": {"formula": "CdS", "space_group": "F-43m", "lattice_lengths_A": [5.862, 5.862, 5.862], "face": "(110)", "cells_in_the_ending": 1, "outer_planes_before_relaxing": "CdS, CdS at 2.1 Å", "on_the_relaxed_bare_face": "each element's outermost atom lies at a depth of 0.0 Å for S and 0.7 Å for Cd", "hse06_gap_eV": 2.11, "r2scan_rvv10_gap_without_spin_orbit_coupling_eV": 1.5, "spin_orbit_coupling_included": true, "bare_ionisation_energy_eV": 6.7, "bare_electron_affinity_eV": 4.59}, "film": {"formula": "Cs2SnCl6", "space_group": "Fm-3m", "lattice_lengths_A": [10.288, 10.288, 10.288], "face": "(110)", "cells_in_the_ending": 1, "outer_planes_before_relaxing": "Cl₂, Cs₂SnCl₂ at 1.7 Å (the cut goes through a plane of Cl₄, and leaves it partly filled, with Cl₂)", "on_the_relaxed_bare_face": "each element's outermost atom lies at a depth of 0.0 Å for Cl, 1.7 Å for Sn and 1.8 Å for Cs", "note": "The lattice lengths are the unstrained crystal's, and the bare levels the strained film's.", "hse06_gap_eV": 3.92, "r2scan_rvv10_gap_without_spin_orbit_coupling_eV": 3.06, "spin_orbit_coupling_included": true, "bare_ionisation_energy_eV": 8.22, "bare_electron_affinity_eV": 4.3}, "fit": "1 cell of Cs₂SnCl₆(110) on 3 of CdS(110), with [1-10] along [1-1-2], in 72.9 Å² and 111 atoms; the film is strained by −1.3% and −1.3% in the plane and +1.1% along its normal", "values": {"valence_offset_eV": -1.78, "conduction_offset_eV": 0.03, "work_of_separation_J_per_m2": 0.15, "shortest_distance_across_A": 2.92, "interface_dipole_eV": -0.26, "alignment": "between types I and II, as the two conduction edges are nearly level"}, "standard_errors": {}, "definitions": {"valence_offset_eV": "The film's valence edge less the substrate's.", "conduction_offset_eV": "The film's conduction edge less the substrate's.", "work_of_separation_J_per_m2": "The energy to part the interface into two relaxed slabs, with the film still strained.", "shortest_distance_across_A": "The shortest distance between an atom of the substrate and one of the film.", "interface_dipole_eV": "How far joining raises the film's levels against the substrate's, from where a common vacuum level puts them."}, "search": ["the learned potential PET-MAD, with D3's dispersion, relaxed 32 placings, and has a work of separation of 0.15 J/m² for this one", "CdS ends, before relaxing and in one cell of its face, in CdS, CdS at 2.1 Å", "Cs₂SnCl₆ ends, before relaxing and in one cell of its face, in Cl₂, Cs₂SnCl₂ at 1.7 Å (the cut goes through a plane of Cl₄, and leaves it partly filled, with Cl₂)"], "other_endings": [], "bonding": "shortest distance across 2.92 Å (Cl–Cd, the film's atom first); contacts within 1.17 times their covalent radii and 0.7 Å of both atoms' shortest: none", "structure": {"cell_A": [[4.145, 5.862, 0.0], [-8.29, 5.862, 0.0], [0.0, 0.0, 56.0]], "symbols": "Cd S Cd S Cd S Cd S Cd S Cd S Cd S Cd S Cd S Cd S Cd S Cd S Cd S Cd S Cd S Cd S Cd S Cd S Cd S Cd S Cd S Cd S Cd S Cd S Cd S Cd S Cd S Cd S Cd S Cd S Cd S Cd S Cd S Cl Cl Cs Cs Sn Cl Cl Cl Cl Cl Cl Cs Cs Sn Cl Cl Cl Cl Cl Cl Cs Cs Sn Cl Cl Cl Cl Cl Cl Cs Cs Sn Cl Cl Cl Cl Cl Cl Cs Cs Sn Cl Cl Cl Cl", "substrate_atoms": 66, "positions_from_the_learned_potential_A": [[-4.14, 6.3, 7.97], [-2.06, 7.45, 7.32], [-2.07, 8.83, 9.42], [-4.14, 10.28, 9.59], [-4.14, 5.91, 11.65], [-2.07, 7.37, 11.56], [-2.07, 8.79, 13.66], [-4.15, 10.26, 13.66], [-4.15, 5.86, 15.74], [-2.07, 7.33, 15.74], [-2.07, 8.79, 17.81], [-4.15, 10.26, 17.81], [-4.15, 5.86, 19.88], [-2.07, 7.33, 19.88], [-2.07, 8.79, 21.95], [-4.15, 10.26, 21.95], [-4.16, 5.94, 23.94], [-2.08, 7.39, 24.08], [-2.12, 8.8, 26.28], [-4.16, 10.31, 26.15], [-4.09, 6.17, 27.54], [-2.1, 7.36, 28.34], [0.01, 0.44, 7.97], [-6.21, 7.45, 7.32], [2.08, 2.96, 9.42], [0.01, 4.42, 9.59], [0.0, 0.05, 11.65], [-6.21, 7.37, 11.56], [2.07, 2.93, 13.66], [0.0, 4.4, 13.66], [0.0, 0.0, 15.74], [-6.22, 7.33, 15.74], [2.07, 2.93, 17.81], [0.0, 4.4, 17.81], [0.0, 0.0, 19.88], [-6.22, 7.33, 19.88], [2.07, 2.93, 21.95], [0.0, 4.4, 21.95], [-4.12, 11.7, 24.03], [-6.24, 7.37, 24.04], [-6.2, 8.8, 26.2], [0.03, 4.42, 26.04], [-0.09, 0.42, 27.88], [-6.15, 7.32, 28.2], [0.01, 6.3, 7.97], [-2.06, 1.59, 7.32], [-2.07, 2.96, 9.42], [-4.14, 4.42, 9.59], [0.0, 5.91, 11.65], [-2.07, 1.51, 11.56], [-2.07, 2.93, 13.66], [-4.15, 4.4, 13.66], [0.0, 5.86, 15.74], [-2.07, 1.47, 15.74], [-2.07, 2.93, 17.81], [-4.15, 4.4, 17.81], [0.0, 5.86, 19.88], [-2.07, 1.47, 19.88], [-2.07, 2.93, 21.95], [-4.15, 4.4, 21.95], [-0.02, 5.91, 23.98], [-2.05, 1.45, 24.0], [-2.05, 2.95, 26.07], [-4.17, 4.33, 25.92], [0.03, 6.28, 27.69], [-2.15, 1.75, 28.24], [1.94, 3.92, 48.68], [-0.18, 0.93, 48.68], [-5.39, 6.86, 46.92], [-1.13, 3.85, 46.9], [2.96, 5.35, 47.01], [0.95, 6.77, 46.94], [-3.33, 9.8, 46.95], [-0.2, 0.89, 45.22], [1.97, 3.96, 45.22], [-4.25, 3.96, 45.02], [-2.27, 6.76, 45.02], [0.91, 6.81, 43.28], [-3.28, 9.77, 43.28], [-3.26, 5.36, 43.26], [-5.26, 6.77, 43.27], [-1.26, 3.94, 43.26], [-2.26, 6.77, 41.52], [-4.26, 3.95, 41.52], [1.96, 3.95, 41.33], [-0.19, 0.91, 41.33], [-5.32, 6.82, 39.59], [-1.2, 3.9, 39.59], [2.96, 5.36, 39.59], [0.96, 6.77, 39.59], [-3.34, 9.8, 39.59], [-0.19, 0.9, 37.85], [1.96, 3.95, 37.85], [-4.26, 3.95, 37.65], [-2.26, 6.77, 37.65], [0.89, 6.81, 35.94], [-3.27, 9.77, 35.93], [-3.26, 5.36, 35.91], [-5.25, 6.77, 35.89], [-1.26, 3.94, 35.9], [-2.24, 6.76, 34.16], [-4.25, 3.96, 34.14], [1.9, 3.91, 33.94], [-0.22, 0.87, 34.08], [-5.24, 6.89, 32.18], [-1.18, 3.9, 32.2], [2.95, 5.38, 32.28], [0.98, 6.83, 32.28], [-3.34, 9.8, 32.31], [0.01, 0.98, 30.74], [2.0, 4.12, 30.43]], "relaxed_positions_A": [[-4.14, 6.3, 7.97], [-2.06, 7.45, 7.32], [-2.07, 8.83, 9.42], [-4.14, 10.28, 9.59], [-4.14, 5.91, 11.65], [-2.07, 7.37, 11.56], [-2.07, 8.79, 13.66], [-4.15, 10.26, 13.66], [-4.15, 5.86, 15.74], [-2.07, 7.33, 15.74], [-2.07, 8.79, 17.81], [-4.15, 10.26, 17.81], [-4.15, 5.86, 19.88], [-2.07, 7.33, 19.88], [-2.07, 8.79, 21.95], [-4.15, 10.26, 21.95], [-4.16, 5.93, 23.94], [-2.09, 7.38, 24.08], [-2.12, 8.8, 26.26], [-4.16, 10.31, 26.16], [-4.09, 6.18, 27.55], [-2.1, 7.37, 28.36], [0.01, 0.44, 7.97], [-6.21, 7.45, 7.32], [2.08, 2.96, 9.42], [0.01, 4.42, 9.59], [0.0, 0.05, 11.65], [-6.21, 7.37, 11.56], [2.07, 2.93, 13.66], [0.0, 4.4, 13.66], [0.0, 0.0, 15.74], [-6.22, 7.33, 15.74], [2.07, 2.93, 17.81], [0.0, 4.4, 17.81], [0.0, 0.0, 19.88], [-6.22, 7.33, 19.88], [2.07, 2.93, 21.95], [0.0, 4.4, 21.95], [-4.12, 11.71, 24.03], [-6.23, 7.37, 24.05], [-6.2, 8.8, 26.19], [0.02, 4.42, 26.05], [-0.08, 0.42, 27.89], [-6.15, 7.34, 28.22], [0.01, 6.3, 7.97], [-2.06, 1.59, 7.32], [-2.07, 2.96, 9.42], [-4.14, 4.42, 9.59], [0.0, 5.91, 11.65], [-2.07, 1.51, 11.56], [-2.07, 2.93, 13.66], [-4.15, 4.4, 13.66], [0.0, 5.86, 15.74], [-2.07, 1.47, 15.74], [-2.07, 2.93, 17.81], [-4.15, 4.4, 17.81], [0.0, 5.86, 19.88], [-2.07, 1.47, 19.88], [-2.07, 2.93, 21.95], [-4.15, 4.4, 21.95], [-0.02, 5.9, 23.98], [-2.05, 1.45, 24.0], [-2.05, 2.95, 26.06], [-4.17, 4.34, 25.93], [0.02, 6.28, 27.7], [-2.14, 1.74, 28.24], [1.94, 3.93, 48.66], [-0.18, 0.93, 48.66], [-5.39, 6.87, 46.9], [-1.13, 3.85, 46.88], [2.96, 5.36, 46.99], [0.95, 6.78, 46.92], [-3.33, 9.8, 46.93], [-0.2, 0.89, 45.2], [1.97, 3.96, 45.2], [-4.25, 3.96, 45.0], [-2.27, 6.76, 45.0], [0.91, 6.81, 43.26], [-3.28, 9.78, 43.26], [-3.26, 5.36, 43.24], [-5.26, 6.77, 43.25], [-1.26, 3.94, 43.25], [-2.26, 6.77, 41.5], [-4.26, 3.95, 41.5], [1.96, 3.95, 41.31], [-0.19, 0.91, 41.31], [-5.32, 6.82, 39.57], [-1.2, 3.9, 39.57], [2.96, 5.36, 39.57], [0.96, 6.78, 39.57], [-3.34, 9.8, 39.57], [-0.19, 0.91, 37.83], [1.96, 3.95, 37.83], [-4.26, 3.95, 37.63], [-2.26, 6.77, 37.63], [0.9, 6.81, 35.91], [-3.28, 9.77, 35.91], [-3.26, 5.36, 35.89], [-5.25, 6.77, 35.88], [-1.27, 3.94, 35.89], [-2.24, 6.77, 34.15], [-4.25, 3.96, 34.14], [1.9, 3.91, 33.95], [-0.22, 0.88, 34.09], [-5.25, 6.89, 32.17], [-1.17, 3.9, 32.2], [2.96, 5.38, 32.29], [0.98, 6.83, 32.29], [-3.34, 9.81, 32.32], [0.0, 0.98, 30.75], [2.01, 4.11, 30.45]], "largest_force_eV_per_A": 0.037}, "notes_on_the_results": {"warnings": ["Cs₂SnCl₆'s bare levels, and so the dipole, are those of its partly filled plane, and may be far from a real surface's. So may the line-up, where the crystals hardly bond."]}, "run_times": ["structure search with the learned potential PET-MAD and D3 (111 atoms): 211 s on 16 vCPUs (AMD EPYC).", "r²SCAN+rVV10 potentials and edges of a bulk crystal in our DFT code, 2 runs (2 to 9 atoms): 6 to 13 s each on 16 vCPUs (AMD EPYC, Intel Xeon).", "HSE06 band edges of a bulk crystal in our DFT code, 2 runs (2 to 9 atoms): 7 to 10 s each on 16 vCPUs (AMD EPYC, Intel Xeon).", "r²SCAN+rVV10 relaxation of a slab in our DFT code, 3 runs (45 to 111 atoms): 29 to 324 s each on 16 vCPUs (AMD EPYC, Intel Xeon).", "r²SCAN+rVV10 single point of a slab in our DFT code, 3 runs (45 to 111 atoms): 32 to 133 s each on 16 vCPUs (AMD EPYC, Intel Xeon)."]}